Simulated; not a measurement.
{"material": "P4₁2₁2 TeO₂(100) on Ibam Ba₂ZnBi₂(010)", "family": "junctions of semiconductors and insulators", "design": {"substrate": "Ba2ZnBi2", "film": "TeO2", "fit": 1}, "method": "One abrupt interface between two stoichiometric slabs in vacuum, at 0 K, with the film strained to the substrate. Indices are on the axes of each space group's standard setting. Each crystal was relaxed beforehand in r²SCAN+rVV10 in VASP. The learned potential PET-MAD ranked its faces and endings, and with D3 chose the arrangement, and but for magnetic metals and some other magnets set the film's thinning and inner displacements and each slab's far face, which DFT holds as they are. r²SCAN+rVV10 in our DFT code (PAW, 480 eV, dipole correction) relaxed up to 6 Å on each side of the interface, and the same atoms of each slab alone, for up to three pairs of endings. The values are those of the pair with the highest work of separation less the cost of its two cuts, which is the potential's less what the bare slabs gain in DFT. Band edges are those of the unstrained bulk crystals in HSE06, plus any spin–orbit shift from r²SCAN in VASP, lined up by the atoms' potentials in each slab's middle, and followed to the interface along any field there.", "check_against_measurements": {"summary": "The valence offsets were compared with published measurements on 103 pairs, whatever face was measured, and the conduction offsets on 40, many of them derived from measured gaps. They were 0.91 and 0.93 eV off (root mean square). Half of the valence offsets were within 0.38 eV, but 19 missed by over 1 eV, and the worst by 3.9 eV. Sorted afterwards, those with a face that is said to be made neutral by a partly filled plane, or with a warning of a field, did no better than predicting no change, and those with a gap of over 6 eV were about 1.2 eV off. The work and the dipole are unchecked. About a fifth of the library was added after this comparison: most of its magnets, ordered alloys and semimetals, every crystal of over 24 atoms, and those with Pr, Nd or a noble gas.", "properties": {"valence offset": {"bar": "missed, with a mean error in a change of 0.92 eV, against a bar of 0.35 and 1.76 for predicting no change", "least_change_taken_as_resolved": "0.95 eV"}, "conduction offset": {"bar": "missed, with a mean error in a change of 0.70 eV, against a bar of 0.35 and 1.42 for predicting no change", "least_change_taken_as_resolved": "0.95 eV"}}}, "known_limit": "Our DFT code often warns that a k-mesh, which is shifted off Γ, lacks the crystal's symmetry. For 107 bulk crystals with that warning, the HSE06 gaps were within 0.1 eV of VASP's. Its effect on the slabs is untested.", "warnings": ["Spin–orbit coupling may close or invert Ba₂ZnBi₂'s gap, which these edges don't allow for, so they may be out by a few tenths of an eV.", "Nothing tests how far the two crystals would react in time, or whether this interface could be grown. Other faces, endings or oxygen contents can give very different values."], "caution": "Some of these results are doubtful; see the notes after them.", "substrate": {"formula": "Ba2ZnBi2", "space_group": "Ibam", "lattice_lengths_A": [7.304, 14.387, 7.094], "face": "(010)", "cells_in_the_ending": 1, "outer_planes_before_relaxing": "Ba₂, Bi₂ at 0.3 Å, Zn₂ at 1.9 Å", "on_the_relaxed_bare_face": "each element's outermost atom lies at a depth of 0.0 Å for Ba, 0.2 Å for Bi and 1.9 Å for Zn", "hse06_gap_eV": 0.03, "r2scan_rvv10_gap_without_spin_orbit_coupling_eV": 0.37, "spin_orbit_coupling_included": true, "bare_ionisation_energy_eV": 2.59, "bare_electron_affinity_eV": 2.55}, "film": {"formula": "TeO2", "space_group": "P4_12_12", "lattice_lengths_A": [4.776, 4.776, 7.6], "face": "(100)", "cells_in_the_ending": 1, "outer_planes_before_relaxing": "Te, O at 0.5 Å, O₂ at 1.1 Å, O at 1.6 Å (the cut goes through a plane of Te₂, and leaves it partly filled, with Te)", "on_the_relaxed_bare_face": "each element's outermost atom lies at a depth of 0.0 Å for Te and 0.2 Å for O", "note": "The lattice lengths are the unstrained crystal's, and the bare levels the strained film's.", "hse06_gap_eV": 4.13, "r2scan_rvv10_gap_without_spin_orbit_coupling_eV": 3.46, "spin_orbit_coupling_included": true, "bare_ionisation_energy_eV": 6.33, "bare_electron_affinity_eV": 2.21}, "fit": "3 cells of TeO₂(100) on 2 of Ba₂ZnBi₂(010), with [001] along [100], in 103.6 Å² and 224 atoms; the film is strained by −1.0% and −3.9% in the plane and +2.3% along its normal", "values": {"valence_offset_eV": -2.97, "conduction_offset_eV": 1.13, "work_of_separation_J_per_m2": 0.98, "shortest_distance_across_A": 2.48, "interface_dipole_eV": 0.78, "alignment": "straddling (type I), with the lower conduction edge in Ba₂ZnBi₂ and the higher valence edge in Ba₂ZnBi₂"}, "standard_errors": {}, "definitions": {"valence_offset_eV": "The film's valence edge less the substrate's.", "conduction_offset_eV": "The film's conduction edge less the substrate's.", "work_of_separation_J_per_m2": "The energy to part the interface into two relaxed slabs, with the film still strained.", "shortest_distance_across_A": "The shortest distance between an atom of the substrate and one of the film.", "interface_dipole_eV": "How far joining raises the film's levels against the substrate's, from where a common vacuum level puts them."}, "search": ["the learned potential PET-MAD, with D3's dispersion, relaxed 32 placings, and has a work of separation of 0.94 J/m² for this one", "Ba₂ZnBi₂ ends, before relaxing and in one cell of its face, in Ba₂, Bi₂ at 0.3 Å, Zn₂ at 1.9 Å", "TeO₂ ends, before relaxing and in one cell of its face, in Te, O at 0.5 Å, O₂ at 1.1 Å, O at 1.6 Å (the cut goes through a plane of Te₂, and leaves it partly filled, with Te)", "TeO₂ is chiral, and the search may have laid it in either hand"], "other_endings": [], "bonding": "shortest distance across 2.48 Å (O–Ba, the film's atom first); contacts within 1.17 times their covalent radii and 0.7 Å of both atoms' shortest: O–Ba 13.5 per nm² at 2.48–3.17 Å, Te–Bi 2.9 per nm² at 2.88–2.99 Å, Te–Ba 1.0 per nm² at 3.38 Å", "structure": {"cell_A": [[0.0, 7.304, 0.0], [-14.188, 0.0, 0.0], [0.0, 0.0, 60.48]], "symbols": "Ba Ba Bi Bi Zn Zn Bi Bi Ba Ba Ba Ba Bi Bi Zn Zn Bi Bi Ba Ba Ba Ba Bi Bi Zn Zn Bi Bi Ba Ba Ba Ba Bi Bi Zn Zn Bi Bi Ba Ba Ba Ba Bi Bi Zn Zn Bi Bi Ba Ba Ba Ba Bi Bi Zn Zn Bi Bi Ba Ba Ba Ba Bi Bi Zn Zn Bi Bi Ba Ba Ba Ba Bi Bi Zn Zn Bi Bi Ba Ba Te O O O O Te Te O O O O Te Te O O O O Te Te O O O O Te Te O O O O Te Te O O O O Te Te O O O O Te Te O O O O Te Te O O O O Te Te O O O O Te Te O O O O Te Te O O O O Te Te O O O O Te Te O O O O Te Te O O O O Te Te O O O O Te Te O O O O Te Te O O O O Te Te O O O O Te Te O O O O Te Te O O O O Te Te O O O O Te Te O O O O Te Te O O O O Te", "substrate_atoms": 80, "positions_from_the_learned_potential_A": [[-3.55, 5.75, 6.81], [-14.18, 1.57, 6.82], [-7.1, 5.17, 7.07], [-3.54, 2.15, 7.07], [-1.77, 3.66, 8.72], [-5.32, 3.66, 8.73], [-14.19, 2.12, 10.32], [-3.55, 5.18, 10.32], [-3.55, 1.51, 10.68], [-7.09, 5.79, 10.68], [-0.0, 2.14, 13.97], [-3.55, 5.16, 13.97], [-3.55, 1.53, 14.3], [-7.09, 5.78, 14.3], [-5.32, 0.0, 15.92], [-1.77, 0.0, 15.92], [-3.55, 5.78, 17.55], [-0.0, 1.53, 17.55], [-7.09, 5.16, 17.87], [-3.55, 2.14, 17.87], [-3.55, 5.79, 21.17], [-0.0, 1.51, 21.17], [-7.09, 5.18, 21.49], [-3.55, 2.12, 21.49], [-1.77, 3.65, 23.12], [-5.32, 3.65, 23.12], [-0.0, 2.12, 24.74], [-3.55, 5.18, 24.74], [-3.55, 1.51, 25.06], [-7.09, 5.79, 25.06], [-14.05, 2.19, 28.41], [-3.4, 5.25, 28.34], [-3.43, 1.57, 28.76], [-6.92, 5.76, 28.77], [-5.16, 0.22, 30.48], [-1.66, 0.22, 30.42], [-3.46, 5.69, 31.86], [-13.95, 1.55, 32.02], [-7.06, 4.75, 32.29], [-2.17, 3.38, 34.45], [-10.64, 5.75, 6.81], [-7.09, 1.57, 6.82], [-0.0, 5.17, 7.07], [-10.64, 2.15, 7.07], [-8.87, 3.66, 8.72], [-12.41, 3.66, 8.73], [-7.09, 2.12, 10.32], [-10.64, 5.18, 10.32], [-10.64, 1.51, 10.68], [-14.19, 5.79, 10.68], [-7.09, 2.14, 13.97], [-10.64, 5.16, 13.97], [-10.64, 1.53, 14.3], [-14.19, 5.78, 14.3], [-12.41, 0.0, 15.92], [-8.87, 0.0, 15.92], [-10.64, 5.78, 17.55], [-7.09, 1.53, 17.55], [-14.19, 5.16, 17.87], [-10.64, 2.14, 17.87], [-10.64, 5.79, 21.17], [-7.09, 1.51, 21.17], [-14.19, 5.18, 21.49], [-10.64, 2.12, 21.49], [-8.87, 3.65, 23.12], [-12.41, 3.65, 23.12], [-7.09, 2.12, 24.74], [-10.64, 5.18, 24.74], [-10.64, 1.51, 25.06], [-14.19, 5.79, 25.06], [-6.96, 2.1, 28.37], [-10.53, 5.18, 28.24], [-10.46, 1.53, 28.65], [-14.02, 5.88, 28.81], [-12.07, 0.21, 30.43], [-8.85, 7.3, 30.33], [-10.41, 5.42, 31.64], [-7.19, 1.31, 32.01], [-13.78, 5.3, 32.39], [-11.11, 3.32, 34.39], [-1.38, 3.46, 53.67], [-14.05, 2.38, 53.51], [-12.6, 0.12, 52.57], [-0.76, 5.07, 52.96], [-11.75, 2.89, 52.08], [-13.2, 1.57, 51.63], [-13.39, 5.48, 51.44], [-0.36, 6.86, 50.81], [-11.78, 1.28, 50.13], [-14.14, 4.05, 50.37], [-12.21, 5.81, 49.71], [-11.05, 7.19, 49.08], [-1.4, 3.56, 48.97], [-0.2, 2.18, 48.41], [-12.61, 0.33, 47.71], [-0.79, 4.96, 47.87], [-12.02, 3.08, 47.19], [-13.29, 1.75, 46.68], [-13.37, 5.4, 46.45], [-0.47, 6.72, 45.94], [-11.67, 1.32, 45.26], [-14.05, 3.97, 45.43], [-12.3, 5.88, 44.74], [-11.0, 7.19, 44.24], [-1.47, 3.54, 44.01], [-0.19, 2.22, 43.5], [-12.61, 0.33, 42.82], [-0.79, 4.96, 42.98], [-12.02, 3.08, 42.31], [-13.29, 1.75, 41.79], [-13.37, 5.4, 41.56], [-0.47, 6.72, 41.06], [-11.67, 1.32, 40.38], [-14.05, 3.97, 40.54], [-12.27, 5.81, 39.84], [-11.03, 7.18, 39.36], [-1.28, 3.45, 39.06], [-0.11, 2.06, 38.68], [-12.53, 0.23, 37.89], [-0.64, 4.81, 37.84], [-11.91, 2.96, 37.22], [-13.23, 1.51, 36.72], [-13.4, 5.37, 36.48], [-0.17, 6.94, 36.13], [-11.82, 1.09, 35.35], [-14.02, 4.24, 35.1], [-12.07, 5.81, 34.47], [-10.72, 7.1, 34.09], [-6.11, 3.46, 53.67], [-4.59, 2.38, 53.51], [-3.14, 0.12, 52.57], [-5.49, 5.07, 52.96], [-2.29, 2.89, 52.08], [-3.74, 1.57, 51.63], [-3.93, 5.48, 51.44], [-5.09, 6.86, 50.81], [-2.32, 1.28, 50.13], [-4.68, 4.05, 50.37], [-2.75, 5.81, 49.71], [-1.6, 7.19, 49.08], [-6.13, 3.56, 48.97], [-4.93, 2.18, 48.41], [-3.15, 0.33, 47.71], [-5.52, 4.96, 47.87], [-2.56, 3.08, 47.19], [-3.83, 1.75, 46.68], [-3.91, 5.4, 46.45], [-5.2, 6.72, 45.94], [-2.21, 1.32, 45.26], [-4.59, 3.97, 45.43], [-2.84, 5.88, 44.74], [-1.54, 7.19, 44.24], [-6.2, 3.54, 44.01], [-4.92, 2.22, 43.5], [-3.15, 0.33, 42.82], [-5.52, 4.96, 42.98], [-2.56, 3.08, 42.31], [-3.83, 1.75, 41.79], [-3.91, 5.4, 41.56], [-5.2, 6.72, 41.06], [-2.21, 1.32, 40.38], [-4.59, 3.97, 40.54], [-2.79, 5.79, 39.86], [-1.61, 7.18, 39.33], [-6.23, 3.55, 39.3], [-4.88, 2.29, 38.74], [-3.17, 0.3, 37.96], [-5.66, 4.98, 38.21], [-2.43, 2.83, 37.25], [-4.0, 1.76, 37.03], [-4.01, 5.3, 36.88], [-5.24, 6.65, 36.29], [-3.17, 1.12, 34.76], [-4.55, 3.82, 35.85], [-2.69, 5.73, 35.37], [-2.12, 7.03, 34.01], [-10.84, 3.46, 53.67], [-9.32, 2.38, 53.51], [-7.87, 0.12, 52.57], [-10.21, 5.07, 52.96], [-7.02, 2.89, 52.08], [-8.47, 1.57, 51.63], [-8.66, 5.48, 51.44], [-9.82, 6.86, 50.81], [-7.05, 1.28, 50.13], [-9.41, 4.05, 50.37], [-7.48, 5.81, 49.71], [-6.32, 7.19, 49.08], [-10.86, 3.56, 48.97], [-9.66, 2.18, 48.41], [-7.88, 0.33, 47.71], [-10.25, 4.96, 47.87], [-7.29, 3.08, 47.19], [-8.56, 1.75, 46.68], [-8.64, 5.4, 46.45], [-9.93, 6.72, 45.94], [-6.94, 1.32, 45.26], [-9.32, 3.97, 45.43], [-7.57, 5.88, 44.74], [-6.27, 7.19, 44.24], [-10.93, 3.54, 44.01], [-9.65, 2.22, 43.5], [-7.88, 0.33, 42.82], [-10.25, 4.96, 42.98], [-7.29, 3.08, 42.31], [-8.56, 1.75, 41.79], [-8.64, 5.4, 41.56], [-9.93, 6.72, 41.06], [-6.94, 1.32, 40.38], [-9.32, 3.97, 40.54], [-7.53, 5.83, 39.85], [-6.28, 7.18, 39.34], [-10.77, 3.5, 38.85], [-9.62, 2.02, 38.56], [-7.81, 0.22, 37.84], [-9.92, 4.75, 37.68], [-7.31, 3.08, 37.52], [-8.39, 1.69, 36.83], [-8.34, 5.24, 36.33], [-9.68, 6.57, 35.71], [-6.77, 1.42, 35.5], [-8.79, 3.89, 35.13], [-7.23, 5.99, 34.52], [-5.93, 0.09, 34.45]], "relaxed_positions_A": [[-3.55, 5.75, 6.81], [-14.18, 1.57, 6.82], [-7.1, 5.17, 7.07], [-3.54, 2.15, 7.07], [-1.77, 3.66, 8.72], [-5.32, 3.66, 8.73], [-14.19, 2.12, 10.32], [-3.55, 5.18, 10.32], [-3.55, 1.51, 10.68], [-7.09, 5.79, 10.68], [0.0, 2.14, 13.97], [-3.55, 5.16, 13.97], [-3.55, 1.53, 14.3], [-7.09, 5.78, 14.3], [-5.32, 0.0, 15.92], [-1.77, 0.0, 15.92], [-3.55, 5.78, 17.55], [0.0, 1.53, 17.55], [-7.09, 5.16, 17.87], [-3.55, 2.14, 17.87], [-3.55, 5.79, 21.17], [0.0, 1.51, 21.17], [-7.09, 5.18, 21.49], [-3.55, 2.12, 21.49], [-1.77, 3.65, 23.12], [-5.32, 3.65, 23.12], [0.0, 2.12, 24.74], [-3.55, 5.18, 24.74], [-3.55, 1.51, 25.06], [-7.09, 5.79, 25.06], [-14.11, 2.15, 28.42], [-3.43, 5.27, 28.36], [-3.49, 1.6, 28.78], [-6.95, 5.67, 28.73], [-5.26, 0.17, 30.45], [-1.74, 0.19, 30.45], [-3.59, 5.69, 31.89], [-14.0, 1.55, 32.01], [-7.13, 4.64, 32.39], [-2.2, 3.34, 34.47], [-10.64, 5.75, 6.81], [-7.09, 1.57, 6.82], [-0.0, 5.17, 7.07], [-10.64, 2.15, 7.07], [-8.87, 3.66, 8.72], [-12.41, 3.66, 8.73], [-7.09, 2.12, 10.32], [-10.64, 5.18, 10.32], [-10.64, 1.51, 10.68], [-14.19, 5.79, 10.68], [-7.09, 2.14, 13.97], [-10.64, 5.16, 13.97], [-10.64, 1.53, 14.3], [-14.19, 5.78, 14.3], [-12.41, 0.0, 15.92], [-8.87, 0.0, 15.92], [-10.64, 5.78, 17.55], [-7.09, 1.53, 17.55], [-14.19, 5.16, 17.87], [-10.64, 2.14, 17.87], [-10.64, 5.79, 21.17], [-7.09, 1.51, 21.17], [-14.19, 5.18, 21.49], [-10.64, 2.12, 21.49], [-8.87, 3.65, 23.12], [-12.41, 3.65, 23.12], [-7.09, 2.12, 24.74], [-10.64, 5.18, 24.74], [-10.64, 1.51, 25.06], [-14.19, 5.79, 25.06], [-7.01, 2.06, 28.35], [-10.59, 5.16, 28.18], [-10.5, 1.54, 28.7], [-14.07, 5.83, 28.8], [-12.17, 0.13, 30.37], [-8.87, 7.11, 30.23], [-10.48, 5.26, 31.59], [-7.32, 1.22, 31.95], [-13.86, 5.28, 32.39], [-11.22, 3.26, 34.5], [-1.51, 3.49, 53.64], [-14.18, 2.41, 53.48], [-12.73, 0.15, 52.55], [-0.89, 5.1, 52.94], [-11.88, 2.92, 52.05], [-13.33, 1.6, 51.61], [-13.52, 5.51, 51.41], [-0.49, 6.89, 50.78], [-11.91, 1.31, 50.1], [-14.27, 4.08, 50.35], [-12.34, 5.84, 49.68], [-11.19, 7.22, 49.06], [-1.54, 3.59, 48.95], [-0.33, 2.21, 48.39], [-12.74, 0.36, 47.68], [-0.93, 4.99, 47.84], [-12.15, 3.11, 47.16], [-13.42, 1.78, 46.65], [-13.5, 5.43, 46.42], [-0.6, 6.75, 45.92], [-11.8, 1.35, 45.24], [-14.18, 4.0, 45.4], [-12.43, 5.91, 44.71], [-11.14, 7.22, 44.21], [-1.6, 3.57, 43.98], [-0.32, 2.25, 43.47], [-12.74, 0.36, 42.79], [-0.93, 4.99, 42.95], [-12.15, 3.11, 42.28], [-13.42, 1.78, 41.76], [-13.5, 5.43, 41.53], [-0.6, 6.75, 41.03], [-11.8, 1.35, 40.35], [-14.18, 4.0, 40.51], [-12.4, 5.82, 39.85], [-11.18, 7.2, 39.34], [-1.41, 3.47, 39.04], [-0.28, 2.04, 38.72], [-12.68, 0.23, 37.93], [-0.7, 4.79, 37.81], [-12.11, 2.97, 37.2], [-13.37, 1.43, 36.67], [-13.48, 5.34, 36.51], [-0.26, 6.91, 36.09], [-12.02, 1.06, 35.39], [-14.06, 4.22, 35.11], [-12.14, 5.78, 34.42], [-10.79, 7.0, 33.92], [-6.24, 3.49, 53.64], [-4.72, 2.41, 53.48], [-3.28, 0.15, 52.55], [-5.62, 5.1, 52.94], [-2.42, 2.92, 52.05], [-3.88, 1.6, 51.61], [-4.06, 5.51, 51.41], [-5.22, 6.89, 50.78], [-2.46, 1.31, 50.1], [-4.81, 4.08, 50.35], [-2.88, 5.84, 49.68], [-1.73, 7.22, 49.06], [-6.26, 3.59, 48.95], [-5.06, 2.21, 48.39], [-3.28, 0.36, 47.68], [-5.65, 4.99, 47.84], [-2.69, 3.11, 47.16], [-3.96, 1.78, 46.65], [-4.04, 5.43, 46.42], [-5.33, 6.75, 45.92], [-2.34, 1.35, 45.24], [-4.72, 4.0, 45.4], [-2.97, 5.91, 44.71], [-1.68, 7.22, 44.21], [-6.33, 3.57, 43.98], [-5.05, 2.25, 43.47], [-3.28, 0.36, 42.79], [-5.65, 4.99, 42.95], [-2.69, 3.11, 42.28], [-3.96, 1.78, 41.76], [-4.04, 5.43, 41.53], [-5.33, 6.75, 41.03], [-2.34, 1.35, 40.35], [-4.72, 4.0, 40.51], [-2.94, 5.85, 39.87], [-1.72, 7.22, 39.3], [-6.36, 3.58, 39.25], [-5.02, 2.31, 38.66], [-3.28, 0.34, 37.96], [-5.79, 5.01, 38.18], [-2.53, 2.85, 37.23], [-4.09, 1.78, 37.0], [-4.1, 5.31, 36.88], [-5.27, 6.67, 36.28], [-3.11, 1.06, 34.75], [-4.64, 3.82, 35.86], [-2.75, 5.68, 35.4], [-2.12, 6.93, 34.03], [-10.97, 3.49, 53.64], [-9.45, 2.41, 53.48], [-8.0, 0.15, 52.55], [-10.35, 5.1, 52.94], [-7.15, 2.92, 52.05], [-8.6, 1.6, 51.61], [-8.79, 5.51, 51.41], [-9.95, 6.89, 50.78], [-7.19, 1.31, 50.1], [-9.54, 4.08, 50.35], [-7.61, 5.84, 49.68], [-6.46, 7.22, 49.06], [-10.99, 3.59, 48.95], [-9.79, 2.21, 48.39], [-8.01, 0.36, 47.68], [-10.38, 4.99, 47.84], [-7.42, 3.11, 47.16], [-8.69, 1.78, 46.65], [-8.77, 5.43, 46.42], [-10.06, 6.75, 45.92], [-7.07, 1.35, 45.24], [-9.45, 4.0, 45.4], [-7.7, 5.91, 44.71], [-6.41, 7.22, 44.21], [-11.06, 3.57, 43.98], [-9.78, 2.25, 43.47], [-8.01, 0.36, 42.79], [-10.38, 4.99, 42.95], [-7.42, 3.11, 42.28], [-8.69, 1.78, 41.76], [-8.77, 5.43, 41.53], [-10.06, 6.75, 41.03], [-7.07, 1.35, 40.35], [-9.45, 4.0, 40.51], [-7.66, 5.87, 39.84], [-6.42, 7.2, 39.32], [-10.91, 3.52, 38.72], [-9.79, 2.03, 38.47], [-7.95, 0.22, 37.81], [-10.05, 4.67, 37.46], [-7.46, 3.09, 37.51], [-8.48, 1.68, 36.77], [-8.42, 5.25, 36.2], [-9.67, 6.6, 35.55], [-6.87, 1.41, 35.53], [-8.81, 3.93, 34.98], [-7.19, 5.99, 34.53], [-5.98, 0.16, 34.41]], "largest_force_eV_per_A": 0.176}, "notes_on_the_results": {"warnings": ["TeO₂'s bare levels, and so the dipole, are those of its partly filled plane, and may be far from a real surface's. So may the line-up, where the crystals hardly bond.", "The joined cell has rearranged, moving an atom of Ba in Ba₂ZnBi₂ by 2.9 Å, and another search could end elsewhere.", "The crystals have begun to react or mix, and the values include that. These atoms have lost at least half of their shortest bonds to their own crystal, and are bonded to the other: 2 Ba of Ba₂ZnBi₂ (from Bi to O) and 1 O of TeO₂ (from Te to Ba)."]}, "run_times": ["structure search with the learned potential PET-MAD and D3 (224 atoms): 962 s on 16 vCPUs (AMD EPYC).", "r²SCAN+rVV10 potentials and edges of a bulk crystal in our DFT code, 2 runs (10 to 12 atoms): 5 to 13 s each on 16 vCPUs (AMD EPYC).", "HSE06 band edges of a bulk crystal in our DFT code, 2 runs (10 to 12 atoms): 10 to 21 s each on 16 vCPUs (AMD EPYC).", "r²SCAN+rVV10 relaxation of a slab in our DFT code, 3 runs (80 to 224 atoms): 149 to 2,277 s each on 16 vCPUs (AMD EPYC, Intel Xeon).", "r²SCAN+rVV10 single point of a slab in our DFT code (224 atoms): 202 s on 60 vCPUs (AMD EPYC).", "r²SCAN+rVV10 single point of a slab in our DFT code, 2 runs (80 to 144 atoms): 106 to 114 s each on 16 vCPUs (AMD EPYC)."]}